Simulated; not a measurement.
{"series": "Reactions with Zn(C2H5)2 in the gas: exchange of ligands, by its Zn–C2H5, at a precursor's dmap", "what_changes": "the precursor, which may be a fragment of one or the product of its earlier exchanges, and may never have been made", "about": "These values are gathered from the members' own records, and the series may have further members that aren't given here. A pair of members is compared in the methods that have both. The methods disagree on it if two put it in opposite orders, each by more than any stated margin, and it's otherwise too close to tell if one is within that margin. Signs are counted likewise. A percentage is null where the mean size is within the margin. Agreement between methods doesn't show that they're right.", "quantities": [{"quantity": "the reaction's enthalpy at 298 K, in kJ/mol", "methods_and_checks": ["Single points in def2-TZVPD in PySCF, on ωB97X-D3(BJ) structures (or in a few cases ωB97X-V's) that the learned potential OrbMol-v2 proposed, with harmonic thermal terms. Each is one reaction of free molecules in the gas, which was listed by rule, and the pair may react faster in another way. Against measurements on small molecules, ωB97M-V missed three of our five marks. Its reaction enthalpies are off by 7 kJ/mol on average (8%) in 27 cases with no transition metal, which passed, and by 20 (24%) in 14 with one, which missed. Its 16 rates of abstraction are off threefold on average, which passed. Its 12 other rates are off twentyfold, and their changes between like cases by 106%, which missed. The worst are its only two of transition metals: Ti(NMe2)4 with NH3 is ten million times too slow, for no known reason, and Fe(CO)4 with H2, which changes spin, 20,000 times too fast. Its 20 activation energies are off by 7 kJ/mol (42%), which missed. In that order CCSD(T), which lacks that Ti case, is off by 6%, 16%, elevenfold, eightfold and 21%. Four more cases have no calculated rate. Nearly all the rates are of silanes and germanes, and none is of Mo, W, Ru, Rh or Ir, nor of an exchange between centres, a silylation, an addition to an oxo or a transfer of O."], "members": [{"member": "Cu(dmap)2 + Zn(C2H5)2 → Cu(C2H5)(dmap) + Zn(C2H5)(dmap) (dmap is 1-dimethylamino-2-propoxide, C5H12NO)", "note": "Its own record has doubts.", "ωB97M-V": 44.8, "PW6B95-D3(BJ)": 43.9, "PBE0-D3(BJ)": 41.7, "r²SCAN-D4": 41.4}, {"member": "Ni(dmap)2 + Zn(C2H5)2 → Ni(C2H5)(dmap) + Zn(C2H5)(dmap) (dmap is 1-dimethylamino-2-propoxide, C5H12NO)", "note": "Its own record has doubts.", "ωB97M-V": 72.3, "PW6B95-D3(BJ)": 69.7, "PBE0-D3(BJ)": 68.2, "r²SCAN-D4": 60.1}], "agreement": {"margin": 4.0, "all methods": {"on_each_member's_sign": {"agree": 2, "disagree": 0}, "on_each_pair's_order": {"agree": 1, "disagree": 0}}, "PW6B95-D3(BJ) against ωB97M-V": {"on_each_member's_sign": {"agree": 2, "disagree": 0}, "on_each_pair's_order": {"agree": 1, "disagree": 0}, "mean_difference": -1.75, "mean_absolute_difference_as_percent_of_the_mean_size": 3.0, "mean_absolute_difference_in_changes_between_members_as_percent_of_their_mean_size": 6.2}, "PBE0-D3(BJ) against ωB97M-V": {"on_each_member's_sign": {"agree": 2, "disagree": 0}, "on_each_pair's_order": {"agree": 1, "disagree": 0}, "mean_difference": -3.6, "mean_absolute_difference_as_percent_of_the_mean_size": 6.1, "mean_absolute_difference_in_changes_between_members_as_percent_of_their_mean_size": 3.6}, "r²SCAN-D4 against ωB97M-V": {"on_each_member's_sign": {"agree": 2, "disagree": 0}, "on_each_pair's_order": {"agree": 1, "disagree": 0}, "mean_difference": -7.8, "mean_absolute_difference_as_percent_of_the_mean_size": 13.3, "mean_absolute_difference_in_changes_between_members_as_percent_of_their_mean_size": 32.0}}}]}